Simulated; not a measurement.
{"film": "amorphous Ga–Sn oxide (Ga:Sn = 1:1)", "defect": "an oxygen vacancy", "series": "Oxygen vacancies in amorphous Ga–Sn oxide (Ga:Sn = 1:1), from site to site", "method": "Plane-wave PAW DFT in our DFT code, at the one k-point (¼, ¼, ¼) and at the film's own fixed lattice. r²SCAN found the structures, with the middle of a smooth cutoff at 330 eV in the searches and then at 540 eV. HSE06, DD-PBE0 and HISS are single points at those structures, at 510 eV. DD-PBE0 has 1/ε∞ = 0.279 of exact exchange, by the film's calculated ε∞, and HISS is a double range-separated hybrid. An even number of electrons was relaxed without spin, and then tested for a lower magnetic state in r²SCAN, but in the hybrids only at saddles with a narrow gap. \"HSE06, relaxed\" is no single point, but has each structure converged again in HSE06. At each charge DFT relaxed starting structures about the site, and for a full shell that stayed there a learned potential proposed more. The lowest form at the site was taken, which needn't be the lowest in the cell. Where hops were searched, it then settled, step by step, into any lower minimum that it reaches with its electrons kept, either over less than 0.2 eV or, if that minimum is no hop away, by a way no higher than its lowest hop. Values are for the settled form unless they say otherwise. A vacancy lies at that O site of the perfect film which is left over when all O are matched to those by the least movement, so it can move while trapped electrons stay on some of the same metals. An ionised one often settles at another site, and its main level then includes that move. Annealing, which wasn't done, would let an ionised one find lower sites and the glass close up further about it, and so raise its levels. Where no other start held two electrons, some moved metals or an O by 1 to 3 Å to make room for them, and how fast such a form arises is unknown. A hop moves an O or H by over 1.5 Å to another site, or changes what an H is bonded to. It keeps any trapped electrons at every minimum and saddle on its way, and in r²SCAN has a barrier back of at least 0.15 eV. Its barrier is r²SCAN's highest saddle over the start, with no zero-point energy or correction for images. Where it has several, those within 0.1 eV of that one were tested too, and some lower ones, as where its prefactor is large. Its rate adds the waiting time over any of them that lengthens the wait by a quarter or more in some method. An untested one may still be the slowest. A rate is along that one way, and counts no time in any minimum but the start. A hop's end may fall further. A single hop may be undone, so these aren't the activation energies of diffusion. Climbing-image nudged elastic bands (NEBs) ran towards the likeliest neighbouring minima. A saddle was sought at each hump, and any that converged was relaxed down both sides, until saddles, or NEBs with no hump, joined the two ends, or a few rounds had run. The lowest hops found are given, with each sort of end in turn. Rates are from harmonic transition-state theory with quantum modes and no thermal expansion, times Skodje and Truhlar's tunnelling factor for a parabolic barrier. A prefactor is one saddle's rate divided by exp(−barrier/kT), so it includes the zero-point energy, which the barrier leaves out. Every method's rate has r²SCAN's prefactor, in which any other mode within 15 cm⁻¹ of zero counts as 15. The modes are the whole cell's, at the lower cutoff. Structures and charges are r²SCAN's. A metal counts as bonded to O and to H within 2.35 and 2.2 Å for Ga and 2.6 and 2.35 Å for Sn. A bond to O is broken or made if it passes that by 0.15 Å on both sides. Coordinates are in Å from the O, the vacant site, the H or the middle of two H.", "film's_making": "The film is modelled by 6 cubic and periodic cells of 154 atoms, with no surface and no hydrogen of their own. They're fully oxidised (Ga at +3, Sn at +4), so no cation dopes them, and they have no carriers. A learned potential cooled each from a melt, at 30 K/ps from 1,900 to 700 K, at no pressure. Its cations began mixed at random, and cells so small can't show whether they would separate. r²SCAN relaxed the cells to zero pressure, though a cube keeps a shear stress, mostly of 1 to 2 GPa, and aged them: it put a vacancy (neutral, and +2) or a proton at each O, or a hydride beside each metal atom, relaxed, undid that and relaxed again, and kept forms that were over 0.04 eV lower with no O–O or metal–metal bond. A wider search can still find lower ones. A sputtered or ALD film isn't made so, and its structure may differ.", "known_errors": "A random sample of defects was repeated, across some tens of amorphous oxides of In or Sn with various other cations. At the same structures, 55 r²SCAN barriers differed in VASP by 0.04 eV (root mean square; 5% of their mean). Against the RPA at the same structures, 227 barriers differed by 14% of their mean in r²SCAN, 8% in HSE06, 7% in DD-PBE0 and 18% in HISS (root mean squares). On average r²SCAN's were 7% lower, and HISS's 7% higher. The following tests are of the same methods in amorphous In–Ga–Zn oxides, and not in this film. At 34 sites r²SCAN's search was repeated with twice the effort and another seed. Of their 50 lowest barriers, 37 stayed within 0.05 eV. The rest moved by a median of 24%, and three several-fold, mostly as the defect began in another form. At the full cutoff and with opposite finite differences, 12 hops' r²SCAN prefactors moved by 0.08 of a decade (root mean square; 20%), but the harmonic approximation itself wasn't tested. Converged again in cells eight times as large, in r²SCAN at the lower cutoff, 61 barriers moved by 0.10 eV (root mean square; 12% of their mean), and most where the defect rearranges the film widely. Nine more had saddles whose filled level lay over r²SCAN's conduction edge or within 0.3 eV of it, and at least four of those ionised. Even with their electrons kept at the defect, the nine fell by 25% on average (17% in HSE06 at those structures), and two by over 75%. ", "lab_check": "Nothing that this method gives for defects in this film has been checked against measurements. Against six measured amorphous oxides with Sn or Mg, HSE06's gaps were on average 31% too narrow, and HISS's and DD-PBE0's 12 and 15% off (root mean squares). What follows is of the same method in oxides of In, Ga and Zn alone. We found no measured barrier or rate that is known to be this defect's, so these values are unchecked. Models of films' anneals and transistors' drift that were built on like calculations have missed their tests against measurements.", "cell": {"atoms": "Ga28 Sn28 O98", "side_Å": 12.33, "film's_density_g/cm³": 5.95}, "site": "cell 4, site 135 (Ga3), an O that was chosen at random, apart from its cell's others", "charges": [{"charge": "+2", "start": {"vacant_O_site_in_the_perfect_film,_which_isn't_the_chosen_one": {"its_metals_(and_how_many_O_each_has)": "Ga at 1.93 Å (6 O), Ga at 1.97 Å (6 O), Sn at 1.98 Å (6 O)", "Bader_charge_e": -1.3, "electron's_potential_energy_over_the_mean_at_O_eV": 0.69}}, "search": "26 relaxations at neighbouring places, 56 NEBs and 56 saddles", "hops": [{"hop": "the vacancy moves", "saddles_on_the_way": 2, "film's_change": {"furthest_move": "O by 1.59 Å", "move_over_0.5_Å": "5 O, 2 Ga and 2 Sn", "bonds_broken": "3 Ga–O and 4 Sn–O", "bonds_made": "4 Ga–O and 3 Sn–O"}, "saddle": {"its_unstable_mode_moves_most": "O", "moving_O's_metals": "Ga at 1.81 Å (4 O), Sn at 2.22 Å (6 O), Sn at 2.51 Å (7 O)", "atoms_within_3.5_Å_of_the_moving_O_xyz": "O 0.00 0.00 0.00; Ga 0.32 -0.98 1.49; Sn 0.48 0.26 -2.16; Sn -2.35 0.77 -0.43; O -1.47 -0.02 -2.12; Sn 0.22 2.44 0.97; O 0.80 2.26 -1.10; O 2.12 1.36 1.11; O -1.73 2.09 0.93; O -2.60 -0.32 1.28; O -0.61 -2.61 1.45; O 2.48 0.23 -1.88; Ga 2.64 1.60 -0.68; O 2.04 -1.69 2.03; O 0.17 -0.52 3.30", "imaginary_wavenumber_cm⁻¹": 66}, "end": {"metals_about_the_emptied_site": "GaSn"}, "end_over_the_start_eV": {"r²SCAN": 0.66, "HSE06": 0.48, "DD-PBE0": 0.45, "HISS": 0.39, "HSE06, relaxed": 0.46}, "barrier_eV": {"r²SCAN": 0.83, "HSE06": 0.73, "DD-PBE0": 0.72, "HISS": 0.71, "HSE06, relaxed": 0.71}, "barrier's_range_across_methods": {"eV": 0.12, "percent_of_their_mean": 17}, "zero-point_change_eV": 0.01, "rates": {"100 °C": {"prefactor_THz": 5.6, "log10_of_the_rate_per_second": {"r²SCAN": 1.5, "HSE06": 2.9, "DD-PBE0": 3.0, "HISS": 3.1, "HSE06, relaxed": 3.2}, "range_in_decades": 1.7}, "250 °C": {"prefactor_THz": 6.3, "log10_of_the_rate_per_second": {"r²SCAN": 4.8, "HSE06": 5.8, "DD-PBE0": 5.9, "HISS": 5.9, "HSE06, relaxed": 6.0}, "range_in_decades": 1.2}, "400 °C": {"prefactor_THz": 6.7, "log10_of_the_rate_per_second": {"r²SCAN": 6.6, "HSE06": 7.4, "DD-PBE0": 7.4, "HISS": 7.5, "HSE06, relaxed": 7.5}, "range_in_decades": 0.9}}}, {"hop": "the vacancy moves", "saddles_on_the_way": 2, "film's_change": {"furthest_move": "O by 3.05 Å", "move_over_0.5_Å": "6 O and 1 Ga", "bonds_broken": "3 Ga–O and 3 Sn–O", "bonds_made": "5 Ga–O and 1 Sn–O"}, "saddle": {"its_unstable_mode_moves_most": "O", "moving_O's_metals": "Ga at 1.78 Å (5 O), Sn at 1.91 Å (5 O)", "atoms_within_3.5_Å_of_the_moving_O_xyz": "O 0.00 0.00 0.00; Ga -1.50 0.08 0.95; Sn 0.40 -0.35 -1.83; O -0.07 0.22 2.41; O 2.27 -0.30 -1.08; Ga 0.80 -1.39 2.16; O -2.61 0.32 -0.76; O -0.94 -1.93 -2.04; O 0.05 -2.86 1.07; O -2.16 -1.48 1.59; O -2.10 1.80 1.39; O -0.24 1.12 -2.91; O 2.54 1.21 1.53; Ga 0.90 1.79 2.55; Ga -1.16 -3.21 -0.37; O 2.61 -1.68 1.56; O -0.65 3.23 -1.10", "imaginary_wavenumber_cm⁻¹": 121}, "end": {"metals_about_the_emptied_site": "Ga2Sn"}, "end_over_the_start_eV": {"r²SCAN": 0.87, "HSE06": 0.87, "DD-PBE0": 0.88, "HISS": 0.97, "HSE06, relaxed": 0.85}, "barrier_eV": {"r²SCAN": 2.0, "HSE06": 1.99, "DD-PBE0": 2.0, "HISS": 2.11, "HSE06, relaxed": 1.95}, "barrier's_range_across_methods": {"eV": 0.15, "percent_of_their_mean": 8}, "zero-point_change_eV": -0.02, "rates": {"100 °C": {"prefactor_THz": 80.0, "log10_of_the_rate_per_second": {"r²SCAN": -13.1, "HSE06": -12.9, "DD-PBE0": -13.1, "HISS": -14.5, "HSE06, relaxed": -12.5}, "range_in_decades": 2.1}, "250 °C": {"prefactor_THz": 85.0, "log10_of_the_rate_per_second": {"r²SCAN": -5.3, "HSE06": -5.2, "DD-PBE0": -5.3, "HISS": -6.4, "HSE06, relaxed": -4.9}, "range_in_decades": 1.5}, "400 °C": {"prefactor_THz": 88.0, "log10_of_the_rate_per_second": {"r²SCAN": -1.0, "HSE06": -0.9, "DD-PBE0": -1.0, "HISS": -1.8, "HSE06, relaxed": -0.7}, "range_in_decades": 1.1}}}, {"hop": "the vacancy moves", "saddles_on_the_way": 3, "at_the_highest": "a rearrangement on the way", "film's_change": {"furthest_move": "O by 1.73 Å", "move_over_0.5_Å": "6 O, 3 Sn and 2 Ga", "bonds_broken": "3 Ga–O and 5 Sn–O", "bonds_made": "7 Ga–O and 4 Sn–O"}, "saddle": {"its_unstable_mode_moves_most": "O", "moving_O's_metals": "Ga at 1.77 Å (4 O), Ga at 1.80 Å (5 O)", "atoms_within_3.5_Å_of_the_moving_O_xyz": "O 0.00 0.00 0.00; Ga 0.33 1.57 -0.73; Ga 0.04 -1.78 -0.32; Ga 2.30 0.03 1.05; O 1.69 -1.71 0.78; O 1.81 1.74 0.35; O -1.00 -1.45 -2.05; O -1.74 -1.56 1.47; O -1.67 1.02 -2.24; Ga -2.25 -0.04 2.13; O -0.84 1.07 2.79; O 0.83 1.77 -2.53; O -0.67 3.15 -0.75", "imaginary_wavenumber_cm⁻¹": 92}, "end": {"metals_about_the_emptied_site": "Ga3"}, "end_over_the_start_eV": {"r²SCAN": 1.83, "HSE06": 2.04, "DD-PBE0": 2.14, "HISS": 2.61, "HSE06, relaxed": 2.02}, "barrier_eV": {"r²SCAN": 2.05, "HSE06": 2.11, "DD-PBE0": 2.15, "HISS": 2.38, "HSE06, relaxed": 2.08}, "barrier's_range_across_methods": {"eV": 0.33, "percent_of_their_mean": 15}, "zero-point_change_eV": -0.09, "other_saddles_that_slow_it": [{"over_r²SCAN's_highest_eV": {"r²SCAN": -0.1, "HSE06": 0.03, "DD-PBE0": 0.08, "HISS": 0.29}, "imaginary_wavenumber_cm⁻¹": 114, "zero-point_change_eV": -0.14, "prefactor_THz": {"100 °C": 3300.0, "250 °C": 1800.0, "400 °C": 1400.0}}], "rates": {"100 °C": {"prefactor_THz": 1400.0, "log10_of_the_rate_per_second": {"r²SCAN": -12.5, "HSE06": -13.6, "DD-PBE0": -14.7, "HISS": -20.5, "HSE06, relaxed": -13.2}, "range_in_decades": 8.0}, "250 °C": {"prefactor_THz": 1200.0, "log10_of_the_rate_per_second": {"r²SCAN": -4.7, "HSE06": -5.6, "DD-PBE0": -6.4, "HISS": -10.4, "HSE06, relaxed": -5.3}, "range_in_decades": 5.7}, "400 °C": {"prefactor_THz": 1100.0, "log10_of_the_rate_per_second": {"r²SCAN": -0.3, "HSE06": -1.1, "DD-PBE0": -1.7, "HISS": -4.8, "HSE06, relaxed": -0.9}, "range_in_decades": 4.5}}, "notes": ["Its prefactor is unusually large, as the modes are much softer at the saddle. The harmonic rate may be too high.", "Its rates count the other saddle given too, while the barrier and the prefactor beside them are those of r²SCAN's highest alone. A height over it is from single points at both saddles, as the search left them, with spin tested only at a narrow gap. Relaxed HSE06 takes HSE06's."]}]}, {"charge": "0", "start": {"vacant_O_site_in_the_perfect_film": {"its_metals_(and_how_many_O_each_has)": "Ga at 1.77 Å (4 O), Ga at 1.90 Å (5 O), Ga at 1.96 Å (6 O)", "Bader_charge_e": -1.32, "electron's_potential_energy_over_the_mean_at_O_eV": 0.16}, "trapped_electrons": {"of_the_highest_filled_level": "Ga with 3 O has 24% (and gains 0.81 e), Ga with 4 O has 13% (and gains 0.46 e)", "closest_of_those_metals": "Ga–Ga at 2.48 Å, against 3.36 in the perfect film"}}, "search": "15 relaxations at neighbouring places, 12 NEBs and 14 saddles", "ionising": "It can give electrons to the conduction band. In r²SCAN the lowest such way found has its top 0.90 eV over the start. That is only an upper bound, and has no rate, since the band lies well over its true edge at this k-point. That way is lower than any hop that was found at this charge, so in r²SCAN it would probably ionise first.", "hops": [{"hop": "the vacancy moves", "saddles_on_the_way": 2, "film's_change": {"furthest_move": "O by 2.69 Å", "move_over_0.5_Å": "3 O, 3 Ga and 1 Sn", "bonds_broken": "4 Ga–O and 2 Sn–O", "bonds_made": "5 Ga–O and 1 Sn–O"}, "saddle": {"its_unstable_mode_moves_most": "O", "moving_O's_metals": "Ga at 1.98 Å (5 O), Ga at 2.06 Å (4 O), Ga at 2.11 Å (5 O), Sn at 2.42 Å (5 O)", "atoms_within_3.5_Å_of_the_moving_O_xyz": "O 0.00 0.00 0.00; Ga 1.87 0.63 -0.02; Ga -0.20 -0.49 1.99; Ga -1.27 -1.22 -1.17; Sn -0.59 2.09 -1.05; O 0.96 2.34 0.26; O 0.08 -2.52 -0.82; O -2.36 -1.25 0.42; O 2.28 -1.18 -0.88; O -1.51 0.81 2.16; O 2.23 1.29 -1.76; Ga 1.65 -2.69 0.25; O -2.35 2.11 -0.24; Sn 1.53 -0.32 -2.83; Sn -3.09 0.63 0.87; O 3.12 0.79 1.33", "imaginary_wavenumber_cm⁻¹": 307}, "end": {"trapped_electrons": {"of_the_highest_filled_level": "Sn with 4 O has 21% (and gains 0.83 e), Ga with 5 O has 11% (and gains 0.32 e)", "closest_of_those_metals": "Sn–Ga at 2.98 Å, against 3.47 in the perfect film"}, "metals_about_the_emptied_site": "GaSn2"}, "end_over_the_start_eV": {"r²SCAN": 0.37, "HSE06": 0.38, "DD-PBE0": 0.42, "HISS": 0.57, "HSE06, relaxed": 0.4}, "barrier_eV": {"r²SCAN": 2.35, "HSE06": 2.68, "DD-PBE0": 2.9, "HISS": 3.53, "HSE06, relaxed": 2.68}, "barrier's_range_across_methods": {"eV": 1.18, "percent_of_their_mean": 42}, "zero-point_change_eV": -0.17, "rates": {"100 °C": {"prefactor_THz": 61000.0, "log10_of_the_rate_per_second": {"DD-PBE0": -22.4, "HSE06, relaxed": -19.4}, "range_in_decades": 2.9}, "250 °C": {"prefactor_THz": 31000.0, "log10_of_the_rate_per_second": {"DD-PBE0": -11.5, "HSE06, relaxed": -9.4}, "range_in_decades": 2.1}, "400 °C": {"prefactor_THz": 23000.0, "log10_of_the_rate_per_second": {"DD-PBE0": -5.4, "HSE06, relaxed": -3.7}, "range_in_decades": 1.6}}, "notes": ["At the saddle, in r²SCAN, HSE06 and HISS, the highest filled level lies over the conduction edge or within 0.3 eV of it, so in a larger cell the band may take its electrons.", "Its prefactor is unusually large, as the modes are much softer at the saddle. The harmonic rate may be too high, or another of its saddles may limit it."]}], "notes": ["The search went on past any minimum in which its electrons stayed on the same two metals, or in the same lone pair of a Sn, Sb or Ge, and counted that as its own site."]}], "note_on_the_runs": "A run of rough relaxations has up to four, with the time of all and the steps of the longest.", "run_times": ["rough r²SCAN relaxations of a search, in our DFT code, 16 runs (153 atoms): 171 to 1,038 s each on 4 vCPUs (AMD EPYC, Intel Xeon).", "rough r²SCAN bands, with their saddles and descents, in our DFT code, 68 runs (153 atoms): 186 to 5,465 s each on 4 vCPUs (AMD EPYC, Intel Xeon).", "r²SCAN saddle search and single point, in our DFT code, 5 runs (153 atoms): 272 to 645 s each on 8 vCPUs (Intel Xeon).", "single points in HSE06, DD-PBE0, HISS, with the search for lower states, in our DFT code, 8 runs (153 atoms): 35 to 115 s each on one H100.", "HSE06 saddle search and single point, in our DFT code, 4 runs (153 atoms): 29 to 42 s each on one H100.", "r²SCAN relaxation and single point, in our DFT code, 4 runs (153 atoms): 131 to 414 s each on 8 vCPUs (AMD EPYC, Intel Xeon).", "HSE06 relaxation and single point, in our DFT code, 4 runs (153 atoms): 22 to 33 s each on one H100.", "the whole cell's rough r²SCAN force constants, by finite differences, in our DFT code, 7 runs (153 atoms): 127 to 143 s each on one H100.", "single points in r²SCAN, HSE06, DD-PBE0, HISS, with the search for lower states, in our DFT code, 2 runs (153 atoms): 36 to 37 s each on one H100."]}